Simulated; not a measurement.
{"film": "amorphous In–Ga–Zn oxide (In:Ga:Zn = 2:1:1)", "defect": "an oxygen vacancy", "series": "Oxygen vacancies in amorphous In–Ga–Zn oxide (In:Ga:Zn = 2:1:1), from site to site", "method": "Plane-wave PAW DFT in our DFT code, at the one k-point (¼, ¼, ¼) and at the film's own fixed lattice. r²SCAN found the structures, with the middle of a smooth cutoff at 330 eV in the searches and then at 540 eV. HSE06, DD-PBE0 and HISS are single points at those structures, at 510 eV. DD-PBE0 has 1/ε∞ = 0.267 of exact exchange, by the film's calculated ε∞, and HISS is a double range-separated hybrid. An even number of electrons was relaxed without spin, and then tested for a lower magnetic state in r²SCAN, but in the hybrids only at saddles with a narrow gap. \"HSE06, relaxed\" is no single point, but has each structure converged again in HSE06. At each charge DFT relaxed starting structures about the site, and for a full shell that stayed there a learned potential proposed more. The lowest form at the site was taken, which needn't be the lowest in the cell. Where hops were searched, it then settled, step by step, into any lower minimum that it reaches with its electrons kept, either over less than 0.2 eV or, if that minimum is no hop away, by a way no higher than its lowest hop. Values are for the settled form unless they say otherwise. A vacancy lies at that O site of the perfect film which is left over when all O are matched to those by the least movement, so it can move while trapped electrons stay on some of the same metals. An ionised one often settles at another site, and its main level then includes that move. Annealing, which wasn't done, would let an ionised one find lower sites and the glass close up further about it, and so raise its levels. A hop moves an O or H by over 1.5 Å to another site, or changes what an H is bonded to. It keeps any trapped electrons at every minimum and saddle on its way, and in r²SCAN has a barrier back of at least 0.15 eV. Its barrier is r²SCAN's highest saddle over the start, with no zero-point energy or correction for images. Where it has several, those within 0.1 eV of that one were tested too, and some lower ones, as where its prefactor is large. Its rate adds the waiting time over any of them that lengthens the wait by a quarter or more in some method. An untested one may still be the slowest. A rate is along that one way, and counts no time in any minimum but the start. A hop's end may fall further. A single hop may be undone, so these aren't the activation energies of diffusion. Climbing-image nudged elastic bands (NEBs) ran towards the likeliest neighbouring minima. A saddle was sought at each hump, and any that converged was relaxed down both sides, until saddles, or NEBs with no hump, joined the two ends, or a few rounds had run. The lowest hops found are given, with each sort of end in turn. Rates are from harmonic transition-state theory with quantum modes and no thermal expansion, times Skodje and Truhlar's tunnelling factor for a parabolic barrier. A prefactor is one saddle's rate divided by exp(−barrier/kT), so it includes the zero-point energy, which the barrier leaves out. Every method's rate has r²SCAN's prefactor, in which any other mode within 15 cm⁻¹ of zero counts as 15. The modes are the whole cell's, at the lower cutoff. Structures and charges are r²SCAN's. In, Ga and Zn count as bonded to O within 2.65, 2.35 and 2.5 Å, and to H within 2.45, 2.2 and 2.25. A bond to O is broken or made if it passes that by 0.15 Å on both sides. Coordinates are in Å from the O, the vacant site, the H or the middle of two H.", "film's_making": "The film is modelled by 8 cubic, periodic and stoichiometric cells of 171 atoms, with no surface and no hydrogen of their own. A learned potential cooled each from a melt, at 10 K/ps from 1,900 to 700 K, at no pressure. r²SCAN relaxed the cells to zero pressure, though a cube keeps a shear stress of about 1 GPa, and aged them: it put a vacancy (neutral, and +2) or a proton at each O, or a hydride beside each metal atom, relaxed, undid that and relaxed again, and kept any form that was over 0.04 eV lower with no O–O or metal–metal bond. A wider search can still find lower ones. A sputtered or ALD film isn't made so, and its structure may differ.", "known_errors": "At 34 sites r²SCAN's search was repeated with twice the effort and another seed. Of their 50 lowest barriers, 37 stayed within 0.05 eV. The rest moved by a median of 24%, and three several-fold, mostly as the defect began in another form. At the full cutoff and with opposite finite differences, 12 hops' r²SCAN prefactors moved by 0.08 of a decade (root mean square; 20%), but the harmonic approximation itself wasn't tested. Converged again in cells eight times as large, in r²SCAN at the lower cutoff, 61 barriers moved by 0.10 eV (root mean square; 12% of their mean), and most where the defect rearranges the film widely. Nine more had saddles whose filled level lay over r²SCAN's conduction edge or within 0.3 eV of it, and at least four of those ionised. Even with their electrons kept at the defect, the nine fell by 25% on average (17% in HSE06 at those structures), and two by over 75%. At the same structures, 31 r²SCAN barriers differed in VASP by 0.05 eV (root mean square; 6%). Against the RPA at the same structures, 36 barriers of defects with H were on average 12% lower in r²SCAN, and 7 to 8% in HSE06 and DD-PBE0, while HISS's scattered by 12%. For 24 of bare vacancies, the root mean square difference was 5% in HSE06 and DD-PBE0, 10% in r²SCAN and 14% in HISS. ", "lab_check": "We found no measured barrier or rate that is known to be this defect's, so these values are unchecked. Models of films' anneals and transistors' drift that were built on like calculations have missed their tests against measurements.", "cell": {"atoms": "In36 Ga18 Zn18 O99", "side_Å": 13.0, "film's_density_g/cm³": 6.1}, "site": "cell 6, site 140 (InGaZn), an O that was chosen at random, apart from its cell's others", "charges": [{"charge": "+2", "start": {"vacant_O_site_in_the_perfect_film,_which_isn't_the_chosen_one": {"its_metals_(and_how_many_O_each_has)": "Zn at 1.84 Å (3 O), In at 2.10 Å (5 O), In at 2.16 Å (6 O)", "Bader_charge_e": -1.28, "electron's_potential_energy_over_the_mean_at_O_eV": 0.18}}, "search": "20 relaxations at neighbouring places, 56 NEBs and 57 saddles", "hops": [{"hop": "the vacancy moves", "saddles_on_the_way": 1, "film's_change": {"furthest_move": "O by 1.82 Å", "move_over_0.5_Å": "5 O, 2 In, 3 Zn and 1 Ga", "bonds_broken": "4 In–O and 3 Zn–O", "bonds_made": "4 In–O, 1 Ga–O and 2 Zn–O"}, "saddle": {"its_unstable_mode_moves_most": "O", "moving_O's_metals": "Ga at 1.86 Å (4 O), Ga at 1.93 Å (5 O), In at 2.45 Å (6 O), In at 2.46 Å (5 O)", "atoms_within_3.5_Å_of_the_moving_O_xyz": "O 0.00 0.00 0.00; Ga 1.81 0.45 -0.02; Ga -0.72 -1.67 -0.66; In -1.11 1.15 -1.86; In -1.17 1.01 1.91; O -2.20 -0.49 -1.26; O -2.10 1.83 0.25; O 2.49 -0.52 -1.42; O 0.90 -2.83 -0.29; O 2.03 2.12 -0.82; O 2.72 -0.02 1.53; O 0.78 1.60 2.58; O -1.15 -0.75 2.99; O -1.70 -2.88 0.37; O -0.65 -2.28 -2.47; O 0.36 0.65 -3.37; Zn 0.23 -2.10 2.73", "imaginary_wavenumber_cm⁻¹": 33}, "end": {"metals_about_the_emptied_site": "In2GaZn"}, "end_over_the_start_eV": {"r²SCAN": 0.16, "HSE06": 0.37, "DD-PBE0": 0.41, "HISS": 0.69}, "barrier_eV": {"r²SCAN": 0.45, "HSE06": 0.62, "DD-PBE0": 0.65, "HISS": 0.83}, "barrier's_range_across_methods": {"eV": 0.38, "percent_of_their_mean": 60}, "zero-point_change_eV": -0.06, "rates": {"100 °C": {"prefactor_THz": 69.0, "log10_of_the_rate_per_second": {"r²SCAN": 7.8, "HSE06": 5.4, "DD-PBE0": 5.1, "HISS": 2.6}, "range_in_decades": 5.2}, "250 °C": {"prefactor_THz": 55.0, "log10_of_the_rate_per_second": {"r²SCAN": 9.4, "HSE06": 7.7, "DD-PBE0": 7.5, "HISS": 5.7}, "range_in_decades": 3.7}, "400 °C": {"prefactor_THz": 50.0, "log10_of_the_rate_per_second": {"r²SCAN": 10.3, "HSE06": 9.0, "DD-PBE0": 8.8, "HISS": 7.5}, "range_in_decades": 2.9}}, "notes": ["At the saddle, a run in relaxed HSE06 failed.", "At the end, relaxing in HSE06 led to another structure, with a move of 0.5 Å, so that has no value."]}, {"hop": "the vacancy moves", "saddles_on_the_way": 1, "at_the_highest": "a rearrangement on the way", "film's_change": {"furthest_move": "O by 1.94 Å", "move_over_0.5_Å": "2 O and 2 Zn", "bonds_broken": "1 In–O and 3 Zn–O", "bonds_made": "1 In–O and 3 Zn–O"}, "saddle": {"its_unstable_mode_moves_most": "Zn", "moving_O's_metals": "Ga at 1.86 Å (4 O), Zn at 2.17 Å (4 O), In at 2.20 Å (5 O), Zn at 2.27 Å (5 O)", "atoms_within_3.5_Å_of_the_moving_O_xyz": "O 0.00 0.00 0.00; Ga 1.22 -0.30 -1.38; Zn 1.04 1.85 0.46; In 1.23 -0.90 1.58; Zn -2.05 -0.70 -0.69; O 2.54 -0.05 0.01; Zn -2.25 1.52 0.63; O -0.44 -0.46 2.76; O -2.13 1.18 -1.44; O 1.06 1.27 -2.34; O -2.83 -0.20 1.07; O 1.20 -1.75 -2.53; O -1.76 -2.54 -1.22", "imaginary_wavenumber_cm⁻¹": 82}, "end": {"metals_about_the_emptied_site": "In3Ga"}, "end_over_the_start_eV": {"r²SCAN": 0.06, "HSE06": 0.13, "DD-PBE0": 0.15, "HISS": 0.32, "HSE06, relaxed": 0.11}, "barrier_eV": {"r²SCAN": 0.62, "HSE06": 0.73, "DD-PBE0": 0.76, "HISS": 1.03, "HSE06, relaxed": 0.71}, "barrier's_range_across_methods": {"eV": 0.41, "percent_of_their_mean": 54}, "zero-point_change_eV": -0.09, "rates": {"100 °C": {"prefactor_THz": 390.0, "log10_of_the_rate_per_second": {"r²SCAN": 6.3, "HSE06": 4.8, "DD-PBE0": 4.3, "HISS": 0.7, "HSE06, relaxed": 5.0}, "range_in_decades": 5.6}, "250 °C": {"prefactor_THz": 280.0, "log10_of_the_rate_per_second": {"r²SCAN": 8.5, "HSE06": 7.5, "DD-PBE0": 7.1, "HISS": 4.5, "HSE06, relaxed": 7.6}, "range_in_decades": 4.0}, "400 °C": {"prefactor_THz": 240.0, "log10_of_the_rate_per_second": {"r²SCAN": 9.8, "HSE06": 9.0, "DD-PBE0": 8.7, "HISS": 6.7, "HSE06, relaxed": 9.1}, "range_in_decades": 3.1}}}, {"hop": "the vacancy moves", "saddles_on_the_way": 3, "at_the_highest": "a rearrangement on the way", "film's_change": {"furthest_move": "O by 3.24 Å", "move_over_0.5_Å": "7 O, 1 Zn, 1 In and 2 Ga", "bonds_broken": "2 In–O, 4 Ga–O and 2 Zn–O", "bonds_made": "7 In–O, 3 Ga–O and 3 Zn–O"}, "saddle": {"its_unstable_mode_moves_most": "O", "moving_O's_metals": "Ga at 1.88 Å (4 O), Zn at 1.99 Å (4 O)", "atoms_within_3.5_Å_of_the_moving_O_xyz": "O 0.00 0.00 0.00; Ga -0.09 -0.79 1.70; Zn -1.64 0.67 -0.89; In 0.87 -1.42 -2.17; Ga 1.55 2.26 0.41; O 1.23 -2.04 1.56; O -2.51 1.29 0.78; O -1.80 -1.58 1.81; O -0.20 3.12 0.12; O 2.88 -0.86 -1.17; O -2.64 -1.06 -1.58; O 3.01 1.04 0.97; In 2.99 -1.10 1.00; O 1.07 2.28 2.24; O 2.22 2.20 -1.38", "imaginary_wavenumber_cm⁻¹": 102}, "end": {"metals_about_the_emptied_site": "InGaZn2"}, "end_over_the_start_eV": {"r²SCAN": -0.02, "HSE06": 0.15, "DD-PBE0": 0.18, "HISS": 0.37}, "barrier_eV": {"r²SCAN": 0.87, "HSE06": 1.15, "DD-PBE0": 1.2, "HISS": 1.59, "HSE06, relaxed": 1.14}, "barrier's_range_across_methods": {"eV": 0.72, "percent_of_their_mean": 61}, "zero-point_change_eV": -0.12, "other_saddles_that_slow_it": [{"over_r²SCAN's_highest_eV": {"r²SCAN": -0.04, "HSE06": -0.04, "DD-PBE0": -0.05, "HISS": -0.07}, "imaginary_wavenumber_cm⁻¹": 108, "zero-point_change_eV": -0.11, "prefactor_THz": {"100 °C": 320.0, "250 °C": 210.0, "400 °C": 180.0}}], "rates": {"100 °C": {"prefactor_THz": 340.0, "log10_of_the_rate_per_second": {"r²SCAN": 2.6, "HSE06": -1.1, "DD-PBE0": -1.8, "HISS": -7.0, "HSE06, relaxed": -1.0}, "range_in_decades": 9.7}, "250 °C": {"prefactor_THz": 210.0, "log10_of_the_rate_per_second": {"r²SCAN": 5.8, "HSE06": 3.1, "DD-PBE0": 2.6, "HISS": -1.1, "HSE06, relaxed": 3.2}, "range_in_decades": 6.9}, "400 °C": {"prefactor_THz": 170.0, "log10_of_the_rate_per_second": {"r²SCAN": 7.5, "HSE06": 5.5, "DD-PBE0": 5.1, "HISS": 2.2, "HSE06, relaxed": 5.5}, "range_in_decades": 5.3}}, "notes": ["At the end, relaxing in HSE06 led to another structure, with a move of 0.7 Å, so that has no value.", "Its rates count the other saddle given too, while the barrier and the prefactor beside them are those of r²SCAN's highest alone. A height over it is from single points at both saddles, as the search left them, with spin tested only at a narrow gap. Relaxed HSE06 takes HSE06's."]}]}, {"charge": "0", "start": {"vacant_O_site_in_the_perfect_film": {"its_metals_(and_how_many_O_each_has)": "Ga at 1.80 Å (4 O), Zn at 2.07 Å (5 O), In at 2.12 Å (5 O)", "Bader_charge_e": -1.29, "electron's_potential_energy_over_the_mean_at_O_eV": 0.2}, "trapped_electrons": {"of_the_highest_filled_level": "Ga with 3 O has 24% (and gains 0.75 e), In with 3 O has 15% (and gains 0.46 e)", "closest_of_those_metals": "Ga–In at 2.69 Å, against 3.21 in the perfect film"}}, "search": "12 relaxations at neighbouring places, 16 NEBs and 20 saddles", "ionising": "It can give electrons to the conduction band. In r²SCAN the lowest such way found has its top 0.81 eV over the start. That is only an upper bound, and has no rate, since the band lies well over its true edge at this k-point. That way is lower than any hop that was found at this charge, so in r²SCAN it would probably ionise first.", "hops": [{"hop": "the vacancy moves", "saddles_on_the_way": 2, "film's_change": {"furthest_move": "O by 2.35 Å", "move_over_0.5_Å": "3 O, 1 Zn, 2 In and 1 Ga", "bonds_broken": "4 In–O and 2 Zn–O", "bonds_made": "4 In–O and 2 Zn–O"}, "saddle": {"its_unstable_mode_moves_most": "Ga", "moving_O's_metals": "Ga at 1.83 Å (3 O), Zn at 2.02 Å (4 O), Zn at 2.20 Å (4 O), In at 2.47 Å (5 O)", "atoms_within_3.5_Å_of_the_moving_O_xyz": "O 0.00 0.00 0.00; Ga 0.48 -1.37 -1.12; Zn -1.83 0.70 0.46; Zn 1.40 1.41 0.94; In 0.93 -1.32 1.87; O 2.52 -0.09 1.24; O -2.66 0.49 -1.41; O -0.85 -0.83 2.84; O 2.28 -1.33 -1.67; O 1.12 3.06 0.01; O -1.86 2.51 1.01; O -3.06 -0.71 1.12; Zn -2.96 -1.39 -0.67; O 0.73 1.83 2.79", "imaginary_wavenumber_cm⁻¹": 136}, "end": {"trapped_electrons": {"of_the_highest_filled_level": "Ga with 3 O has 21% (and gains 0.66 e), In with 4 O has 14% (and gains 0.49 e)", "closest_of_those_metals": "Ga–In at 2.62 Å, against 3.02 in the perfect film"}, "metals_about_the_emptied_site": "In2Ga"}, "end_over_the_start_eV": {"r²SCAN": 0.59, "HSE06": 0.6, "DD-PBE0": 0.62, "HISS": 0.69, "HSE06, relaxed": 0.62}, "barrier_eV": {"r²SCAN": 1.73, "HSE06": 2.03, "DD-PBE0": 2.17, "HISS": 2.64, "HSE06, relaxed": 2.04}, "barrier's_range_across_methods": {"eV": 0.91, "percent_of_their_mean": 43}, "zero-point_change_eV": -0.11, "rates": {"100 °C": {"prefactor_THz": 950.0, "log10_of_the_rate_per_second": {"DD-PBE0": -14.3}}, "250 °C": {"prefactor_THz": 640.0, "log10_of_the_rate_per_second": {"DD-PBE0": -6.1}}, "400 °C": {"prefactor_THz": 550.0, "log10_of_the_rate_per_second": {"DD-PBE0": -1.5}}}, "notes": ["At the saddle, in r²SCAN, HSE06, HISS and relaxed HSE06, the highest filled level lies over the conduction edge or within 0.3 eV of it, so in a larger cell the band may take its electrons.", "At the saddle, in HISS, two electrons are unpaired, though the structure was found without spin.", "At the saddle, the program warns of gap_may_close in HISS."]}]}], "note_on_the_runs": "A run of rough relaxations has up to four, with the time of all and the steps of the longest.", "run_times": ["rough r²SCAN relaxations of a search, in our DFT code, 10 runs (170 atoms): 172 to 600 s each on 8 vCPUs (AMD EPYC).", "rough r²SCAN bands, with their saddles and descents, in our DFT code, 72 runs (170 atoms): 117 to 1,861 s each on 8 vCPUs (AMD EPYC, Intel Xeon).", "r²SCAN saddle search and single point, in our DFT code, 5 runs (170 atoms): 306 to 754 s each on 8 vCPUs (AMD EPYC, Intel Xeon).", "single points in HSE06, DD-PBE0, HISS, with the search for lower states, in our DFT code, 7 runs (170 atoms): 40 to 323 s each on one H200.", "r²SCAN relaxation and single point, in our DFT code, 4 runs (170 atoms): 212 to 250 s each on 8 vCPUs (AMD EPYC).", "HSE06 relaxation and single point, in our DFT code, 4 runs (170 atoms): 23 to 32 s each on one H200.", "the whole cell's rough r²SCAN force constants, by finite differences, in our DFT code, 6 runs (170 atoms): 177 to 195 s each on one H200.", "HSE06 saddle search and single point, in our DFT code, 3 runs (170 atoms): 30 to 39 s each on one H200.", "single points in HSE06, DD-PBE0, HISS, with the search for lower states, in our DFT code (170 atoms): 49 s on one H100.", "the whole cell's rough r²SCAN force constants, by finite differences, in our DFT code (170 atoms): 257 s on one H100.", "single points in r²SCAN, HSE06, DD-PBE0, HISS, with the search for lower states, in our DFT code, 2 runs (170 atoms): 52 to 80 s each on one H100."]}